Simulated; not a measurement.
{"series": "Single impacts of Ne at 25 eV on a free monolayer of h-BN, along the normal", "what_changes": "the aim", "about": "These values are gathered from the members' own records, and the series may have further members that aren't given here. A pair of members is compared in the methods that have both. The methods disagree on it if two put it in opposite orders, each by more than any stated margin, and it's otherwise too close to tell if one is within that margin. Signs are counted likewise. A percentage is null where the mean size is within the margin. Agreement between methods doesn't show that they're right.", "quantities": [{"quantity": "the share of its energy that the projectile takes away, in %", "methods_and_checks": ["Each value is from one trajectory of a neutral atom into a slab at rest, by Born–Oppenheimer dynamics in VASP in the functional that is named. It hasn't been checked against measurements. The periodic cells are small, which can change what leaves and the damage. Such cells were tested against much larger ones with Ar, on a learned potential. Where either cell lost an atom off its top, both lost as many in about 70%. The counts of broken bonds differed by 28% of their mean. Bonds are judged by distance."], "members": [{"member": "a point 0.1 Å from the highest B atom", "note": "In r²SCAN: The Ne is reflected, and keeps 1.72 eV (6.9% of its energy). Nothing else leaves within 185 fs. No bond is left broken or new.", "r²SCAN": 6.9}, {"member": "point 1 of an evenly scattered sequence", "note": "In r²SCAN: The Ne is reflected, and keeps 1.40 eV (5.6% of its energy). Nothing else leaves within 212 fs. No bond is left broken or new.", "r²SCAN": 5.6}]}, {"quantity": "the projectile's greatest depth beneath the host's highest atom, in Å", "methods_and_checks": ["Each value is from one trajectory of a neutral atom into a slab at rest, by Born–Oppenheimer dynamics in VASP in the functional that is named. It hasn't been checked against measurements."], "members": [{"member": "a point 0.1 Å from the highest B atom", "r²SCAN": -0.73}, {"member": "point 1 of an evenly scattered sequence", "r²SCAN": -0.73}]}, {"quantity": "the greatest kinetic energy of any of the slab's atoms, in eV", "methods_and_checks": ["Each value is from one trajectory of a neutral atom into a slab at rest, by Born–Oppenheimer dynamics in VASP in the functional that is named. It hasn't been checked against measurements."], "members": [{"member": "a point 0.1 Å from the highest B atom", "r²SCAN": 8.71}, {"member": "point 1 of an evenly scattered sequence", "r²SCAN": 9.58}]}, {"quantity": "the potential energy at the step with the greatest force on the projectile, in eV", "methods_and_checks": ["Single points in VASP on structures from one r²SCAN trajectory for each member, counted from the slab at rest and the projectile far away. All the methods share those structures, and what an impact leaves is partly chance, so their agreement doesn't make a jump between members a trend. No such energy has been checked against a measurement."], "members": [{"member": "a point 0.1 Å from the highest B atom", "r²SCAN": 15.29, "r²SCAN+rVV10": 15.21, "PBEsol": 14.81, "RPBE": 15.87}, {"member": "point 1 of an evenly scattered sequence", "r²SCAN": 12.73, "r²SCAN+rVV10": 12.64, "PBEsol": 12.13, "RPBE": 13.09}], "agreement": {"margin": 0.2, "all methods": {"on_each_member's_sign": {"agree": 2, "disagree": 0}, "on_each_pair's_order": {"agree": 1, "disagree": 0}}, "r²SCAN+rVV10 against r²SCAN": {"on_each_member's_sign": {"agree": 2, "disagree": 0}, "on_each_pair's_order": {"agree": 1, "disagree": 0}, "mean_difference": -0.085, "mean_absolute_difference_as_percent_of_the_mean_size": 0.6, "mean_absolute_difference_in_changes_between_members_as_percent_of_their_mean_size": 0.4}, "PBEsol against r²SCAN": {"on_each_member's_sign": {"agree": 2, "disagree": 0}, "on_each_pair's_order": {"agree": 1, "disagree": 0}, "mean_difference": -0.54, "mean_absolute_difference_as_percent_of_the_mean_size": 3.9, "mean_absolute_difference_in_changes_between_members_as_percent_of_their_mean_size": 4.7}, "RPBE against r²SCAN": {"on_each_member's_sign": {"agree": 2, "disagree": 0}, "on_each_pair's_order": {"agree": 1, "disagree": 0}, "mean_difference": 0.47, "mean_absolute_difference_as_percent_of_the_mean_size": 3.4, "mean_absolute_difference_in_changes_between_members_as_percent_of_their_mean_size": 8.6}}}]}